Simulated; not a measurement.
{"reaction": "NbBr5 + AlI3 → NbBr4I + AlBrI2", "what": "Exchange of ligands in the gas: Br on Nb changes places with I on the Al of AlI3.", "about": "One reaction of two uncharged molecules in the gas. The first is a precursor for atomic layer or chemical vapour deposition, a fragment of one or the product of its earlier exchanges, and the other a co-reactant, etchant, by-product or radical that it may meet. Such reactions run where doses overlap, and are only analogues of those on a surface. The reaction was listed by rule, so the same pair may react faster in another way, and its molecules may never have been made. Each is taken as a monomer, though some, such as BH3 and many of Al's, dimerise. Formulas show which atoms are joined, and no multiple bonds.", "method": {"program": "PySCF 2.15.1, in Gaussian basis sets with density fitting. Elements beyond Kr have scalar-relativistic core potentials, and lighter ones no relativity.", "search": "The learned potential OrbMol-v2 searched each molecule's shapes, conformers and spins. It sought the path from random guesses with the bonds half made, and by drawing the free molecules together, and followed each saddle down on both sides. Isomers of one complex are taken to interconvert freely.", "structures": "The lowest few forms of each molecule and the lowest path's saddles were relaxed in ωB97X-D3(BJ), in def2-TZVP with def2-SVP on C and H. So were that path's intermediates, and the reactants' complex and the deepest one where the potential binds them by over 34 kJ/mol, in one whole spin. That functional also gave the harmonic vibrations (by finite differences), the dipoles, the Mayer bond orders and the Hirshfeld charges, whose free atoms are spherical, spin-restricted Hartree–Fock ones.", "energies": "Single points on those structures in def2-TZVPD, with no counterpoise correction. ωB97M-V is the main method, and each molecule has the spin that is lowest in it. Open shells are unrestricted, and so is a singlet saddle, pair's complex or molecule with a partly filled d shell, where ωB97X-D3(BJ) finds that lower. Those states were tested for stability only in that functional, from which the others start. The d⁰ molecules of Cr, Ru and Os were tested too, unless a doubt says otherwise, but are taken as open shells only where all four functionals prefer that by 8 kJ/mol or more, since exact exchange favours it. Other singlet molecules are restricted and untested. r²SCAN has no exact exchange, and usually puts barriers too low. Spin–orbit coupling is left out, but for the levels of free O, OH and halogen atoms, which are from separate first-order PBE0 runs in our DFT code.", "CCSD(T)": "On restricted Hartree–Fock orbitals with a frozen core, in def2-TZVPP, plus MP2's change on going to def2-QZVPP. It isn't extrapolated to a complete basis. Transition metals' outer s and p shells, and the d shells of Ga to Br and In to I, are correlated in these valence bases with no counterpoise correction, which overbinds their saddles and complexes (by up to 26 kJ/mol, or 39%, in a few tests in MP2).", "thermal_terms": "Ideal gases at 1 bar, of rigid rotors with unscaled harmonic vibrations, each in one conformer. The entropy of modes under about 100 cm⁻¹ is damped by Grimme's formula. All the methods share these terms.", "rates": "Transition-state theory from the free reactants over each saddle, with Eckart's tunnelling. That is in series with their meeting, as hard spheres 5 Å across, and with the products' parting, by detailed balance with such a meeting (or for a single product, with its falling apart at kT/h). They're forward rates, in the limit of high pressure, with any complex in a steady state. An error of 10 kJ/mol changes one eightfold at 300 °C. The shared entropies' error can be tenfold too, and isn't in the spread."}, "known_errors": ["Against measurements on small molecules, ωB97M-V missed three of our five marks. Its reaction enthalpies are off by 7 kJ/mol on average (8%) in 27 cases with no transition metal, which passed, and by 20 (24%) in 14 with one, which missed. Its 16 rates of abstraction are off threefold on average, which passed. Its 12 other rates are off twentyfold, and their changes between like cases by 106%, which missed. The worst are its only two of transition metals: Ti(NMe2)4 with NH3 is ten million times too slow, for no known reason, and Fe(CO)4 with H2, which changes spin, 20,000 times too fast. Its 20 activation energies are off by 7 kJ/mol (42%), which missed. In that order CCSD(T), which lacks that Ti case, is off by 6%, 16%, elevenfold, eightfold and 21%. Four more cases have no calculated rate. Nearly all the rates are of silanes and germanes, and none is of Mo, W, Ru, Rh or Ir, nor of an exchange between centres, a silylation, an addition to an oxo or a transfer of O.", "In 47 random cases with a rate, most of them small, a separate search from other random starts gave one over ten times higher in 1 (2%), by 300,000 times, and over ten times lower in 2.", "DFT refines only the potential's lowest saddle for a stage, unless that fails. "], "molecules": {"NbBr5": {"spin": "singlet", "reacting_bonds": ["Nb–Br 2.45 Å, order 1.16"], "charges_e": ["Nb +0.61"], "dipole_D": 0.01, "symmetry_number": 6}, "AlI3": {"spin": "singlet", "reacting_bonds": ["Al–I 2.43 Å, order 1.29"], "charges_e": ["Al +0.35"], "dipole_D": 0.01, "symmetry_number": 6}, "NbBr4I": {"spin": "singlet", "reacting_bonds": ["Nb–I 2.60 Å, order 1.29"], "charges_e": ["Nb +0.58"], "dipole_D": 0.32, "symmetry_number": 2}, "AlBrI2": {"spin": "singlet", "reacting_bonds": ["Al–Br 2.23 Å, order 1.26"], "charges_e": ["Al +0.38"], "dipole_D": 0.42, "symmetry_number": 2}}, "reaction_enthalpy_at_298_K_kJ_mol": {"ωB97M-V": -1.7, "PW6B95-D3(BJ)": -3.6, "PBE0-D3(BJ)": -1.7, "r²SCAN-D4": -1.0, "CCSD(T)": -6.2, "range": "5.2 kJ/mol, of values near zero", "signs": "too near zero to tell"}, "of_which_zero_point_kJ_mol": 0.0, "reaction_entropy_at_298_K_J_mol_K": 17.7, "ωB97M-V_reaction_free_energy_at_1_bar_kJ_mol": {"100 °C": -8.2, "200 °C": -10.0, "300 °C": -11.7, "400 °C": -13.4}, "paths": [{"whole_spin": "singlet", "tries": 64, "path": "The lowest found. A lower one may exist.", "stages": [{"no_barrier": "On the potential the free reactants can fall together into an intermediate with both the old and the new bonds with no barrier. ωB97X-D3(BJ) single points at 25 places on that approach, from +2 to -133 kJ/mol over those molecules in their lowest spins, show none over 4 kJ/mol, though one between two of them wouldn't show, and that functional and basis tend to bind more than ωB97M-V does."}, {"no_barrier": "On the potential the free products can fall together into an intermediate with both the old and the new bonds with no barrier. ωB97X-D3(BJ) single points at 23 places on that approach, from +9 to -127 kJ/mol over those molecules in their lowest spins, show none over 4 kJ/mol, though one between two of them wouldn't show, and that functional and basis tend to bind more than ωB97M-V does."}], "lowest_complexes_found": [{"what": "the products' complex", "enthalpy_over_the_free_reactants_at_298_K_kJ_mol": {"ωB97M-V": -89.1, "PW6B95-D3(BJ)": -103.4, "PBE0-D3(BJ)": -94.1, "r²SCAN-D4": -74.4, "range": "29.0 kJ/mol, 32% of their mean size", "signs": "agree"}, "entropy_at_298_K_J_mol_K": -181.6, "parting": ["Nb–Br 2.74 Å, order 0.61", "Al–I 4.10 Å, order 0.00"], "forming": ["Nb–I 2.62 Å, order 1.41", "Al–Br 2.38 Å, order 0.72"], "other_bonds_between_the_two": ["Br–Al 2.38 Å, order 0.71"], "charge_on_the_first_reactants_atoms_e": 0.16}, {"what": "an intermediate with both the old and the new bonds", "enthalpy_over_the_free_reactants_at_298_K_kJ_mol": {"ωB97M-V": -86.1, "PW6B95-D3(BJ)": -98.4, "PBE0-D3(BJ)": -90.8, "r²SCAN-D4": -69.3, "range": "29.1 kJ/mol, 34% of their mean size", "signs": "agree"}, "entropy_at_298_K_J_mol_K": -177.6, "parting": ["Nb–Br 2.74 Å, order 0.61", "Al–I 2.57 Å, order 0.73"], "forming": ["Nb–I 2.89 Å, order 0.74", "Al–Br 2.38 Å, order 0.73"], "charge_on_the_first_reactants_atoms_e": 0.12}, {"what": "the reactants' complex", "enthalpy_over_the_free_reactants_at_298_K_kJ_mol": {"ωB97M-V": -52.5, "PW6B95-D3(BJ)": -60.3, "PBE0-D3(BJ)": -58.3, "r²SCAN-D4": -45.3, "range": "15.0 kJ/mol, 28% of their mean size", "signs": "agree"}, "entropy_at_298_K_J_mol_K": -170.7, "parting": ["Nb–Br 2.63 Å, order 0.71", "Al–I 2.47 Å, order 1.13"], "forming": ["Nb–I 4.46 Å, order 0.03", "Al–Br 2.50 Å, order 0.58"], "charge_on_the_first_reactants_atoms_e": 0.34}]}], "rates": {"no_saddle": "The methods enter only by the reaction's free energy, so their agreement says nothing of the rate's error.", "°C": [100, 200, 300, 400], "log10_rate_constant_cm3_per_molecule_and_s": {"ωB97M-V": [-9.9, -9.8, -9.8, -9.7], "PW6B95-D3(BJ)": [-9.8, -9.8, -9.8, -9.7], "PBE0-D3(BJ)": [-9.9, -9.8, -9.8, -9.7], "r²SCAN-D4": [-9.9, -9.8, -9.8, -9.7], "CCSD(T)": [-9.8, -9.8, -9.8, -9.7], "range": [0.1, 0.0, 0.0, 0.0]}, "ωB97M-V_log10_chance_per_collision": [0.0, 0.0, 0.0, 0.0], "ωB97M-V_limited_at_300_°C_by": "the reactants' meeting, so this is only a ceiling, and the need to line up can make the real rate far lower"}, "run_times": ["search over shapes, conformers and spins, with the learned potential OrbMol-v2, 4 runs (4 to 6 atoms): 13 to 20 s each on 4 vCPUs (AMD EPYC).", "ωB97X-D3(BJ) relaxations and vibrations, and single points in four functionals, in PySCF, 4 runs (4 to 6 atoms): 116 to 1,966 s each on 8 vCPUs (AMD EPYC).", "search for a reaction's path, with the learned potential OrbMol-v2 (10 atoms): 178 s on 16 vCPUs (AMD EPYC).", "ωB97X-D3(BJ) single points along a path, in PySCF, 2 runs (10 atoms): 1,290 to 1,500 s each on 32 vCPUs (AMD EPYC).", "ωB97X-D3(BJ) relaxation of a complex, its vibrations, and single points in four functionals, in PySCF, 3 runs (10 atoms): 3,607 to 5,624 s each on 32 vCPUs (AMD EPYC, Intel Xeon).", "CCSD(T) in a triple-zeta basis, and MP2 in that and a quadruple-zeta one, in PySCF, 2 runs (6 atoms): 1,318 to 1,991 s each on 32 vCPUs (AMD EPYC).", "CCSD(T) in a triple-zeta basis, and MP2 in that and a quadruple-zeta one, in PySCF, 2 runs (4 atoms): 284 to 289 s each on 8 vCPUs (AMD EPYC)."]}